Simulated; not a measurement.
{"material": "P6₃mc CdS(10-10) on F-43m AlSb(110)", "family": "junctions of semiconductors and insulators", "design": {"substrate": "AlSb", "film": "CdS", "fit": 1}, "method": "One abrupt interface between two stoichiometric slabs in vacuum, at 0 K, with the film strained to the substrate. Indices are on the axes of each space group's standard setting. Each crystal was relaxed beforehand in r²SCAN+rVV10 in VASP. The learned potential PET-MAD ranked its faces and endings, and with D3 chose the arrangement, and but for magnetic metals and some other magnets set the film's thinning and inner displacements and each slab's far face, which DFT holds as they are. r²SCAN+rVV10 in our DFT code (PAW, 480 eV, dipole correction) relaxed up to 6 Å on each side of the interface, and the same atoms of each slab alone, for up to three pairs of endings. The values are those of the pair with the highest work of separation less the cost of its two cuts, which is the potential's less what the bare slabs gain in DFT. Band edges are those of the unstrained bulk crystals in HSE06, plus any spin–orbit shift from r²SCAN in VASP, lined up by the atoms' potentials in each slab's middle, and followed to the interface along any field there.", "check_against_measurements": {"summary": "The valence offsets were compared with published measurements on 103 pairs, whatever face was measured, and the conduction offsets on 40, many of them derived from measured gaps. They were 0.91 and 0.93 eV off (root mean square). Half of the valence offsets were within 0.38 eV, but 19 missed by over 1 eV, and the worst by 3.9 eV. Sorted afterwards, those with a face that is said to be made neutral by a partly filled plane, or with a warning of a field, did no better than predicting no change, and those with a gap of over 6 eV were about 1.2 eV off. The work and the dipole are unchecked. About a fifth of the library was added after this comparison: most of its magnets, ordered alloys and semimetals, every crystal of over 24 atoms, and those with Pr, Nd or a noble gas.", "properties": {"valence offset": {"bar": "missed, with a mean error in a change of 0.92 eV, against a bar of 0.35 and 1.76 for predicting no change", "least_change_taken_as_resolved": "0.95 eV"}, "conduction offset": {"bar": "missed, with a mean error in a change of 0.70 eV, against a bar of 0.35 and 1.42 for predicting no change", "least_change_taken_as_resolved": "0.95 eV"}}}, "known_limit": "Our DFT code often warns that a k-mesh, which is shifted off Γ, lacks the crystal's symmetry. For 107 bulk crystals with that warning, the HSE06 gaps were within 0.1 eV of VASP's. Its effect on the slabs is untested.", "warnings": ["Nothing tests how far the two crystals would react in time, or whether this interface could be grown. Other faces, endings or oxygen contents can give very different values."], "substrate": {"formula": "AlSb", "space_group": "F-43m", "lattice_lengths_A": [6.165, 6.165, 6.165], "face": "(110)", "cells_in_the_ending": 1, "outer_planes_before_relaxing": "AlSb, AlSb at 2.2 Å", "on_the_relaxed_bare_face": "each element's outermost atom lies at a depth of 0.0 Å for Sb and 0.8 Å for Al", "hse06_gap_eV": 1.55, "r2scan_rvv10_gap_without_spin_orbit_coupling_eV": 1.45, "spin_orbit_coupling_included": true, "bare_ionisation_energy_eV": 5.07, "bare_electron_affinity_eV": 3.52}, "film": {"formula": "CdS", "space_group": "P6_3mc", "lattice_lengths_A": [4.149, 4.149, 6.761], "face": "(10-10)", "cells_in_the_ending": 1, "outer_planes_before_relaxing": "CdS, CdS at 1.2 Å", "on_the_relaxed_bare_face": "each element's outermost atom lies at a depth of 0.0 Å for S and 0.8 Å for Cd", "note": "The lattice lengths are the unstrained crystal's, and the bare levels the strained film's.", "hse06_gap_eV": 2.19, "r2scan_rvv10_gap_without_spin_orbit_coupling_eV": 1.59, "spin_orbit_coupling_included": true, "bare_ionisation_energy_eV": 6.75, "bare_electron_affinity_eV": 4.55}, "fit": "6 cells of CdS(10-10) on 6 of AlSb(110), with [1-210] along [001], in 161.3 Å² and 276 atoms; the film is strained by −0.9% and −3.3% in the plane and +2.5% along its normal", "values": {"valence_offset_eV": -1.32, "conduction_offset_eV": -0.69, "work_of_separation_J_per_m2": 0.54, "shortest_distance_across_A": 2.34, "interface_dipole_eV": 0.35, "alignment": "staggered (type II), with the lower conduction edge in CdS and the higher valence edge in AlSb"}, "standard_errors": {}, "definitions": {"valence_offset_eV": "The film's valence edge less the substrate's.", "conduction_offset_eV": "The film's conduction edge less the substrate's.", "work_of_separation_J_per_m2": "The energy to part the interface into two relaxed slabs, with the film still strained.", "shortest_distance_across_A": "The shortest distance between an atom of the substrate and one of the film.", "interface_dipole_eV": "How far joining raises the film's levels against the substrate's, from where a common vacuum level puts them."}, "search": ["the learned potential PET-MAD, with D3's dispersion, relaxed 32 placings, and has a work of separation of 0.55 J/m² for this one", "AlSb ends, before relaxing and in one cell of its face, in AlSb, AlSb at 2.2 Å", "CdS ends, before relaxing and in one cell of its face, in CdS, CdS at 1.2 Å"], "other_endings": [], "bonding": "shortest distance across 2.34 Å (S–Al, the film's atom first); contacts within 1.17 times their covalent radii and 0.7 Å of both atoms' shortest: S–Al 2.5 per nm² at 2.34–2.35 Å, S–Sb 0.6 per nm² at 2.54 Å, Cd–Al 0.6 per nm² at 2.57 Å, Cd–Sb 3.7 per nm² at 2.71–3.15 Å", "structure": {"cell_A": [[0.0, 12.33, 0.0], [-13.078, 0.0, 0.0], [0.0, 0.0, 57.6]], "symbols": "Al Sb Al Sb Al Sb Al Sb Al Sb Al Sb Al Sb Al Sb Al Sb Al Sb Al Sb Al Sb Al Sb Al Sb Al Sb Al Sb Al Sb Al Sb Al Sb Al Sb Al Sb Al Sb Al Sb Al Sb Al Sb Al Sb Al Sb Al Sb Al Sb Al Sb Al Sb Al Sb Al Sb Al Sb Al Sb Al Sb Al Sb Al Sb Al Sb Al Sb Al Sb Al Sb Al Sb Al Sb Al Sb Al Sb Al Sb Al Sb Al Sb Al Sb Al Sb Al Sb Al Sb Al Sb Al Sb Al Sb Al Sb Al Sb Al Sb Al Sb Al Sb Al Sb Al Sb Al Sb Al Sb Al Sb Cd S Cd S Cd S Cd S Cd S Cd S Cd S Cd S Cd S Cd S Cd S Cd S Cd S Cd S Cd S Cd S Cd S Cd S Cd S Cd S Cd S Cd S Cd S Cd S Cd S Cd S Cd S Cd S Cd S Cd S Cd S Cd S Cd S Cd S Cd S Cd S Cd S Cd S Cd S Cd S Cd S Cd S Cd S Cd S Cd S Cd S Cd S Cd S Cd S Cd S Cd S Cd S Cd S Cd S Cd S Cd S Cd S Cd S Cd S Cd S Cd S Cd S Cd S Cd S Cd S Cd S Cd S Cd S Cd S Cd S Cd S Cd S", "substrate_atoms": 132, "positions_from_the_learned_potential_A": [[-8.73, 0.49, 7.55], [-6.54, 1.73, 6.74], [-6.54, 3.06, 9.07], [-8.72, 4.61, 9.21], [-8.72, 0.02, 11.37], [-6.54, 1.57, 11.32], [-6.54, 3.08, 13.52], [-8.72, 4.62, 13.52], [-8.72, 0.0, 15.7], [-6.54, 1.54, 15.7], [-6.54, 3.08, 17.88], [-8.72, 4.62, 17.88], [-8.72, 0.0, 20.06], [-6.54, 1.54, 20.06], [-6.54, 3.08, 22.24], [-8.72, 4.62, 22.24], [-8.68, 12.23, 24.51], [-6.52, 1.46, 24.39], [-6.52, 3.03, 26.52], [-8.72, 4.51, 26.43], [-9.04, 0.45, 28.8], [-6.69, 1.9, 28.92], [-8.73, 6.65, 7.55], [-6.54, 7.9, 6.74], [-6.54, 9.22, 9.07], [-8.72, 10.77, 9.21], [-8.72, 6.19, 11.37], [-6.54, 7.74, 11.32], [-6.54, 9.25, 13.52], [-8.72, 10.79, 13.52], [-8.72, 6.17, 15.7], [-6.54, 7.71, 15.7], [-6.54, 9.25, 17.88], [-8.72, 10.79, 17.88], [-8.72, 6.17, 20.06], [-6.54, 7.71, 20.06], [-6.54, 9.25, 22.24], [-8.72, 10.79, 22.24], [-8.68, 6.21, 24.4], [-6.53, 7.79, 24.47], [-6.54, 9.14, 26.81], [-8.68, 10.84, 26.88], [-8.84, 5.8, 28.71], [-6.53, 7.25, 28.73], [-4.37, 0.49, 7.55], [-2.18, 1.73, 6.74], [-2.18, 3.06, 9.07], [-4.36, 4.61, 9.21], [-4.36, 0.02, 11.37], [-2.18, 1.57, 11.32], [-2.18, 3.08, 13.52], [-4.36, 4.62, 13.52], [-4.36, 0.0, 15.7], [-2.18, 1.54, 15.7], [-2.18, 3.08, 17.88], [-4.36, 4.62, 17.88], [-4.36, 0.0, 20.06], [-2.18, 1.54, 20.06], [-2.18, 3.08, 22.24], [-4.36, 4.62, 22.24], [-4.37, 12.22, 24.53], [-2.19, 1.47, 24.37], [-2.08, 3.19, 26.36], [-4.33, 4.56, 26.6], [-4.35, 0.5, 28.91], [-2.12, 1.92, 28.68], [-4.37, 6.65, 7.55], [-2.18, 7.9, 6.74], [-2.18, 9.22, 9.07], [-4.36, 10.77, 9.21], [-4.36, 6.19, 11.37], [-2.18, 7.74, 11.32], [-2.18, 9.25, 13.52], [-4.36, 10.79, 13.52], [-4.36, 6.17, 15.7], [-2.18, 7.71, 15.7], [-2.18, 9.25, 17.88], [-4.36, 10.79, 17.88], [-4.36, 6.17, 20.06], [-2.18, 7.71, 20.06], [-2.18, 9.25, 22.24], [-4.36, 10.79, 22.24], [-4.4, 6.16, 24.45], [-2.27, 7.76, 24.42], [-2.31, 9.26, 26.64], [-4.44, 10.87, 26.92], [-4.12, 5.95, 28.9], [-1.99, 7.52, 28.54], [-0.01, 0.49, 7.55], [-10.9, 1.73, 6.74], [-10.9, 3.06, 9.07], [-13.08, 4.61, 9.21], [-0.0, 0.02, 11.37], [-10.9, 1.57, 11.32], [-10.9, 3.08, 13.52], [-13.08, 4.62, 13.52], [0.0, 0.0, 15.7], [-10.9, 1.54, 15.7], [-10.9, 3.08, 17.88], [0.0, 4.62, 17.88], [-13.08, 0.0, 20.06], [-10.9, 1.54, 20.06], [-10.9, 3.08, 22.24], [-13.08, 4.62, 22.24], [-0.0, 12.3, 24.39], [-10.87, 1.41, 24.32], [-10.93, 3.09, 26.32], [-12.98, 4.71, 26.3], [-0.08, 0.47, 28.0], [-11.15, 1.95, 28.65], [-0.01, 6.65, 7.55], [-10.9, 7.9, 6.74], [-10.9, 9.22, 9.07], [-13.08, 10.77, 9.21], [-0.0, 6.19, 11.37], [-10.9, 7.74, 11.32], [-10.9, 9.25, 13.52], [-13.08, 10.79, 13.52], [0.0, 6.17, 15.7], [-10.9, 7.71, 15.7], [-10.9, 9.25, 17.88], [0.0, 10.79, 17.88], [-13.08, 6.17, 20.06], [-10.9, 7.71, 20.06], [-10.9, 9.25, 22.24], [-13.08, 10.79, 22.24], [-0.02, 6.34, 24.28], [-10.85, 7.77, 24.45], [-10.84, 9.32, 26.64], [-0.05, 10.67, 26.53], [-13.05, 5.86, 28.68], [-10.87, 7.51, 28.62], [-11.22, 8.54, 50.05], [-6.94, 8.54, 50.86], [-7.5, 6.49, 49.54], [-10.05, 6.49, 49.32], [-10.81, 10.6, 46.9], [-6.79, 10.6, 47.04], [-7.47, 8.54, 45.74], [-10.0, 8.54, 45.72], [-10.74, 8.54, 43.3], [-6.73, 8.55, 43.32], [-7.47, 6.49, 42.05], [-10.0, 6.49, 42.03], [-10.74, 10.59, 39.62], [-6.73, 10.6, 39.64], [-7.47, 8.54, 38.37], [-10.0, 8.54, 38.35], [-10.74, 8.54, 35.93], [-6.73, 8.55, 35.95], [-7.51, 6.48, 34.75], [-10.04, 6.49, 34.63], [-10.87, 10.52, 32.14], [-6.86, 10.38, 32.45], [-7.31, 8.37, 31.05], [-10.06, 8.49, 30.81], [-4.68, 8.54, 50.05], [-0.4, 8.54, 50.86], [-0.96, 6.49, 49.54], [-3.51, 6.49, 49.32], [-4.27, 10.6, 46.9], [-0.25, 10.6, 47.04], [-0.93, 8.54, 45.74], [-3.46, 8.54, 45.72], [-4.2, 8.54, 43.3], [-0.19, 8.55, 43.32], [-0.93, 6.49, 42.05], [-3.46, 6.49, 42.03], [-4.2, 10.59, 39.62], [-0.19, 10.6, 39.64], [-0.93, 8.54, 38.37], [-3.46, 8.54, 38.35], [-4.2, 8.54, 35.93], [-0.19, 8.55, 35.95], [-0.85, 6.49, 34.67], [-3.4, 6.48, 34.75], [-4.34, 10.44, 32.62], [-0.31, 10.65, 32.07], [-1.26, 8.44, 31.1], [-3.78, 8.6, 31.16], [-11.22, 0.32, 50.05], [-6.94, 0.32, 50.86], [-7.5, 10.6, 49.54], [-10.05, 10.6, 49.32], [-10.81, 2.38, 46.9], [-6.79, 2.38, 47.04], [-7.47, 0.32, 45.74], [-10.0, 0.32, 45.72], [-10.74, 0.32, 43.3], [-6.73, 0.33, 43.32], [-7.47, 10.6, 42.05], [-10.0, 10.6, 42.03], [-10.74, 2.37, 39.62], [-6.73, 2.38, 39.64], [-7.47, 0.32, 38.37], [-10.0, 0.32, 38.35], [-10.74, 0.32, 35.93], [-6.73, 0.33, 35.95], [-7.64, 10.6, 34.84], [-10.14, 10.58, 34.58], [-10.74, 2.34, 31.7], [-6.61, 2.39, 32.69], [-7.06, 0.31, 31.47], [-9.58, 0.08, 31.06], [-4.68, 0.32, 50.05], [-0.4, 0.32, 50.86], [-0.96, 10.6, 49.54], [-3.51, 10.6, 49.32], [-4.27, 2.38, 46.9], [-0.25, 2.38, 47.04], [-0.93, 0.32, 45.74], [-3.46, 0.32, 45.72], [-4.2, 0.32, 43.3], [-0.19, 0.33, 43.32], [-0.93, 10.6, 42.05], [-3.46, 10.6, 42.03], [-4.2, 2.37, 39.62], [-0.19, 2.38, 39.64], [-0.93, 0.32, 38.37], [-3.46, 0.32, 38.35], [-4.2, 0.32, 35.93], [-0.19, 0.33, 35.95], [-0.79, 10.6, 34.61], [-3.33, 10.61, 34.83], [-4.13, 2.54, 32.23], [-0.17, 2.47, 32.22], [-1.2, 0.47, 31.05], [-3.82, 0.18, 31.16], [-11.22, 4.43, 50.05], [-6.94, 4.43, 50.86], [-7.5, 2.38, 49.54], [-10.05, 2.38, 49.32], [-10.81, 6.49, 46.9], [-6.79, 6.49, 47.04], [-7.47, 4.43, 45.74], [-10.0, 4.43, 45.72], [-10.74, 4.43, 43.3], [-6.73, 4.44, 43.32], [-7.47, 2.38, 42.05], [-10.0, 2.38, 42.03], [-10.74, 6.48, 39.62], [-6.73, 6.49, 39.64], [-7.47, 4.43, 38.37], [-10.0, 4.43, 38.35], [-10.74, 4.43, 35.93], [-6.73, 4.44, 35.95], [-7.74, 2.4, 34.93], [-10.18, 2.38, 34.43], [-10.7, 6.41, 32.21], [-6.79, 6.24, 32.37], [-7.11, 4.11, 30.94], [-9.61, 4.67, 30.64], [-4.68, 4.43, 50.05], [-0.4, 4.43, 50.86], [-0.96, 2.38, 49.54], [-3.51, 2.38, 49.32], [-4.27, 6.49, 46.9], [-0.25, 6.49, 47.04], [-0.93, 4.43, 45.74], [-3.46, 4.43, 45.72], [-4.2, 4.43, 43.3], [-0.19, 4.44, 43.32], [-0.93, 2.38, 42.05], [-3.46, 2.38, 42.03], [-4.2, 6.48, 39.62], [-0.19, 6.49, 39.64], [-0.93, 4.43, 38.37], [-3.46, 4.43, 38.35], [-4.2, 4.43, 35.93], [-0.19, 4.44, 35.95], [-0.83, 2.39, 34.67], [-3.38, 2.39, 34.64], [-4.29, 6.55, 32.44], [-0.16, 6.46, 32.27], [-0.86, 4.37, 30.62], [-3.6, 4.66, 30.81]], "relaxed_positions_A": [[-8.73, 0.49, 7.55], [-6.54, 1.73, 6.74], [-6.54, 3.06, 9.07], [-8.72, 4.61, 9.21], [-8.72, 0.02, 11.37], [-6.54, 1.57, 11.32], [-6.54, 3.08, 13.52], [-8.72, 4.62, 13.52], [-8.72, 0.0, 15.7], [-6.54, 1.54, 15.7], [-6.54, 3.08, 17.88], [-8.72, 4.62, 17.88], [-8.72, 0.0, 20.06], [-6.54, 1.54, 20.06], [-6.54, 3.08, 22.24], [-8.72, 4.62, 22.24], [-8.67, 12.23, 24.51], [-6.52, 1.48, 24.4], [-6.49, 3.04, 26.53], [-8.71, 4.5, 26.45], [-9.05, 0.45, 28.81], [-6.69, 1.88, 28.92], [-8.73, 6.65, 7.55], [-6.54, 7.9, 6.74], [-6.54, 9.22, 9.07], [-8.72, 10.77, 9.21], [-8.72, 6.19, 11.37], [-6.54, 7.74, 11.32], [-6.54, 9.25, 13.52], [-8.72, 10.79, 13.52], [-8.72, 6.17, 15.7], [-6.54, 7.71, 15.7], [-6.54, 9.25, 17.88], [-8.72, 10.79, 17.88], [-8.72, 6.17, 20.06], [-6.54, 7.71, 20.06], [-6.54, 9.25, 22.24], [-8.72, 10.79, 22.24], [-8.69, 6.2, 24.41], [-6.54, 7.78, 24.47], [-6.56, 9.14, 26.8], [-8.68, 10.86, 26.88], [-8.85, 5.81, 28.73], [-6.53, 7.25, 28.74], [-4.37, 0.49, 7.55], [-2.18, 1.73, 6.74], [-2.18, 3.06, 9.07], [-4.36, 4.61, 9.21], [-4.36, 0.02, 11.37], [-2.18, 1.57, 11.32], [-2.18, 3.08, 13.52], [-4.36, 4.62, 13.52], [-4.36, 0.0, 15.7], [-2.18, 1.54, 15.7], [-2.18, 3.08, 17.88], [-4.36, 4.62, 17.88], [-4.36, 0.0, 20.06], [-2.18, 1.54, 20.06], [-2.18, 3.08, 22.24], [-4.36, 4.62, 22.24], [-4.38, 12.23, 24.53], [-2.2, 1.47, 24.38], [-2.06, 3.19, 26.38], [-4.31, 4.59, 26.63], [-4.36, 0.44, 28.92], [-2.16, 1.9, 28.72], [-4.37, 6.65, 7.55], [-2.18, 7.9, 6.74], [-2.18, 9.22, 9.07], [-4.36, 10.77, 9.21], [-4.36, 6.19, 11.37], [-2.18, 7.74, 11.32], [-2.18, 9.25, 13.52], [-4.36, 10.79, 13.52], [-4.36, 6.17, 15.7], [-2.18, 7.71, 15.7], [-2.18, 9.25, 17.88], [-4.36, 10.79, 17.88], [-4.36, 6.17, 20.06], [-2.18, 7.71, 20.06], [-2.18, 9.25, 22.24], [-4.36, 10.79, 22.24], [-4.4, 6.16, 24.45], [-2.27, 7.76, 24.41], [-2.3, 9.25, 26.63], [-4.44, 10.85, 26.91], [-4.1, 5.99, 28.94], [-1.95, 7.54, 28.56], [-0.01, 0.49, 7.55], [-10.9, 1.73, 6.74], [-10.9, 3.06, 9.07], [-13.08, 4.61, 9.21], [-0.0, 0.02, 11.37], [-10.9, 1.57, 11.32], [-10.9, 3.08, 13.52], [-13.08, 4.62, 13.52], [0.0, 0.0, 15.7], [-10.9, 1.54, 15.7], [-10.9, 3.08, 17.88], [0.0, 4.62, 17.88], [-13.08, 0.0, 20.06], [-10.9, 1.54, 20.06], [-10.9, 3.08, 22.24], [-13.08, 4.62, 22.24], [-0.01, 12.3, 24.39], [-10.86, 1.4, 24.31], [-10.92, 3.06, 26.32], [-12.96, 4.68, 26.3], [-0.1, 0.46, 28.01], [-11.19, 1.95, 28.68], [-0.01, 6.65, 7.55], [-10.9, 7.9, 6.74], [-10.9, 9.22, 9.07], [-13.08, 10.77, 9.21], [-0.0, 6.19, 11.37], [-10.9, 7.74, 11.32], [-10.9, 9.25, 13.52], [-13.08, 10.79, 13.52], [0.0, 6.17, 15.7], [-10.9, 7.71, 15.7], [-10.9, 9.25, 17.88], [0.0, 10.79, 17.88], [-13.08, 6.17, 20.06], [-10.9, 7.71, 20.06], [-10.9, 9.25, 22.24], [-13.08, 10.79, 22.24], [-0.03, 6.33, 24.3], [-10.86, 7.76, 24.45], [-10.83, 9.33, 26.64], [-0.05, 10.67, 26.53], [-13.06, 5.81, 28.69], [-10.88, 7.51, 28.62], [-11.23, 8.56, 50.09], [-6.95, 8.56, 50.9], [-7.51, 6.5, 49.58], [-10.06, 6.5, 49.37], [-10.82, 10.61, 46.94], [-6.8, 10.61, 47.09], [-7.48, 8.56, 45.78], [-10.01, 8.56, 45.76], [-10.75, 8.55, 43.34], [-6.74, 8.56, 43.36], [-7.48, 6.5, 42.1], [-10.01, 6.51, 42.08], [-10.75, 10.61, 39.66], [-6.74, 10.62, 39.68], [-7.48, 8.56, 38.42], [-10.01, 8.56, 38.4], [-10.75, 8.55, 35.98], [-6.74, 8.56, 36.0], [-7.52, 6.5, 34.76], [-10.04, 6.5, 34.68], [-10.87, 10.53, 32.13], [-6.89, 10.35, 32.52], [-7.33, 8.36, 31.08], [-10.06, 8.5, 30.81], [-4.69, 8.56, 50.09], [-0.41, 8.56, 50.9], [-0.97, 6.5, 49.58], [-3.52, 6.5, 49.37], [-4.28, 10.61, 46.94], [-0.26, 10.61, 47.09], [-0.94, 8.56, 45.78], [-3.47, 8.56, 45.76], [-4.21, 8.55, 43.34], [-0.2, 8.56, 43.36], [-0.94, 6.5, 42.1], [-3.47, 6.51, 42.08], [-4.21, 10.61, 39.66], [-0.2, 10.62, 39.68], [-0.94, 8.56, 38.42], [-3.47, 8.56, 38.4], [-4.21, 8.55, 35.98], [-0.2, 8.56, 36.0], [-0.88, 6.51, 34.71], [-3.42, 6.49, 34.8], [-4.36, 10.44, 32.68], [-0.31, 10.69, 32.11], [-1.28, 8.49, 31.11], [-3.79, 8.62, 31.22], [-11.23, 0.34, 50.09], [-6.95, 0.34, 50.9], [-7.51, 10.61, 49.58], [-10.06, 10.62, 49.37], [-10.82, 2.39, 46.94], [-6.8, 2.39, 47.09], [-7.48, 0.34, 45.78], [-10.01, 0.34, 45.76], [-10.75, 0.33, 43.34], [-6.74, 0.34, 43.36], [-7.48, 10.61, 42.1], [-10.01, 10.62, 42.08], [-10.75, 2.39, 39.66], [-6.74, 2.4, 39.68], [-7.48, 0.34, 38.42], [-10.01, 0.34, 38.4], [-10.75, 0.33, 35.98], [-6.74, 0.34, 36.0], [-7.67, 10.62, 34.9], [-10.17, 10.6, 34.61], [-10.72, 2.35, 31.76], [-6.59, 2.41, 32.72], [-7.06, 0.28, 31.61], [-9.55, 0.11, 31.08], [-4.69, 0.34, 50.09], [-0.41, 0.34, 50.9], [-0.97, 10.61, 49.58], [-3.52, 10.62, 49.37], [-4.28, 2.39, 46.94], [-0.26, 2.39, 47.09], [-0.94, 0.34, 45.78], [-3.47, 0.34, 45.76], [-4.21, 0.33, 43.34], [-0.2, 0.34, 43.36], [-0.94, 10.61, 42.1], [-3.47, 10.62, 42.08], [-4.21, 2.39, 39.66], [-0.2, 2.4, 39.68], [-0.94, 0.34, 38.42], [-3.47, 0.34, 38.4], [-4.21, 0.33, 35.98], [-0.2, 0.34, 36.0], [-0.79, 10.62, 34.64], [-3.32, 10.63, 34.89], [-4.12, 2.56, 32.24], [-0.15, 2.5, 32.28], [-1.25, 0.51, 31.15], [-3.86, 0.18, 31.19], [-11.23, 4.45, 50.09], [-6.95, 4.45, 50.9], [-7.51, 2.39, 49.58], [-10.06, 2.39, 49.37], [-10.82, 6.5, 46.94], [-6.8, 6.5, 47.09], [-7.48, 4.45, 45.78], [-10.01, 4.45, 45.76], [-10.75, 4.44, 43.34], [-6.74, 4.45, 43.36], [-7.48, 2.39, 42.1], [-10.01, 2.4, 42.08], [-10.75, 6.5, 39.66], [-6.74, 6.51, 39.68], [-7.48, 4.45, 38.42], [-10.01, 4.45, 38.4], [-10.75, 4.44, 35.98], [-6.74, 4.45, 36.0], [-7.74, 2.42, 34.95], [-10.18, 2.39, 34.49], [-10.71, 6.42, 32.23], [-6.79, 6.22, 32.4], [-7.11, 4.09, 30.92], [-9.61, 4.67, 30.64], [-4.69, 4.45, 50.09], [-0.41, 4.45, 50.9], [-0.97, 2.39, 49.58], [-3.52, 2.39, 49.37], [-4.28, 6.5, 46.94], [-0.26, 6.5, 47.09], [-0.94, 4.45, 45.78], [-3.47, 4.45, 45.76], [-4.21, 4.44, 43.34], [-0.2, 4.45, 43.36], [-0.94, 2.39, 42.1], [-3.47, 2.4, 42.08], [-4.21, 6.5, 39.66], [-0.2, 6.51, 39.68], [-0.94, 4.45, 38.42], [-3.47, 4.45, 38.4], [-4.21, 4.44, 35.98], [-0.2, 4.45, 36.0], [-0.86, 2.41, 34.71], [-3.39, 2.4, 34.67], [-4.29, 6.56, 32.46], [-0.16, 6.53, 32.34], [-0.8, 4.45, 30.71], [-3.6, 4.68, 30.82]], "largest_force_eV_per_A": 0.014}, "run_times": ["structure search with the learned potential PET-MAD and D3 (276 atoms): 304 s on 16 vCPUs (Intel Xeon).", "r²SCAN+rVV10 potentials and edges of a bulk crystal in our DFT code, 2 runs (2 to 4 atoms): 5 to 8 s each on 16 vCPUs (AMD EPYC, Intel Xeon).", "HSE06 band edges of a bulk crystal in our DFT code, 2 runs (2 to 4 atoms): 15 to 23 s each on 16 vCPUs (AMD EPYC, Intel Xeon).", "r²SCAN+rVV10 relaxation of a slab in our DFT code, 3 runs (132 to 276 atoms): 84 to 1,327 s each on 16 vCPUs (AMD EPYC, Intel Xeon).", "r²SCAN+rVV10 single point of a slab in our DFT code, 3 runs (132 to 276 atoms): 123 to 436 s each on 16 vCPUs (AMD EPYC, Intel Xeon)."]}